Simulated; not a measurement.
{"material": "P4/nmm SrTiN₂(001) on P-3m1 GeSb₄Te₇(0001)", "family": "junctions of semiconductors and insulators", "design": {"substrate": "GeSb4Te7", "film": "SrTiN2", "fit": 1}, "method": "Our DFT code. r²SCAN+rVV10 with PAW at 480 eV and a dipole correction, on two stoichiometric slabs that meet at one interface, in vacuum. A metal's slab is about 12 Å thick, and another's about 18 to 22 Å, or less in the densest crystals. The learned potential PET-MAD, with D3, thins the strained film, relaxes each slab's far face, and searches the placings of a few stored endings. It moves a magnetic metal, and some other magnets, only as a whole, and those thin as a usual metal does. For up to three pairs of endings, DFT then relaxes up to 6 Å on each side of the interface, with the rest of the film rigid, and the same atoms of each slab alone. The values are those of the pair with the highest work of separation less the cost of its two cuts, which is the potential's less what the bare slabs gain in DFT. Band edges are the unstrained bulk crystals' in HSE06, plus spin–orbit shifts from r²SCAN in VASP where an element is as heavy as Cu (in a magnet, only with Se, Br, Te or I). They are lined up by the atoms' potentials in each slab's middle, and followed to the interface along any field there. Where a metal's carriers enter r²SCAN's own bands, they are read just behind the relaxed atoms. The crystals were relaxed once beforehand in VASP's r²SCAN+rVV10, and PET-MAD ranked their faces.", "check_against_measurements": {"summary": "The valence offsets were compared with published measurements on 103 pairs, whatever face was measured, and the conduction offsets on 40, many of them derived from measured gaps. They were 0.91 and 0.93 eV off (root mean square). Half of the valence offsets were within 0.38 eV, but 19 missed by over 1 eV, and the worst by 3.9 eV. Sorted afterwards, those with a face that is said to be made neutral by a partly filled plane, or with a warning of a field, did no better than predicting no change, and those with a gap of over 6 eV were about 1.2 eV off. The work and the dipole are unchecked. About a fifth of the library was added after this comparison: most of its magnets, ordered alloys and semimetals, every crystal of over 24 atoms, and those with Pr, Nd or a noble gas.", "properties": {"valence offset": {"bar": "missed, with a mean error in a change of 0.92 eV, against a bar of 0.35 and 1.76 for predicting no change", "least_change_taken_as_resolved": "0.95 eV"}, "conduction offset": {"bar": "missed, with a mean error in a change of 0.70 eV, against a bar of 0.35 and 1.42 for predicting no change", "least_change_taken_as_resolved": "0.95 eV"}}}, "no_result": "The band edges of bulk GeSb₄Te₇ couldn't be calculated, so no DFT was run on the interface. The electrons did not reach self-consistency.", "run_times": ["r²SCAN+rVV10 potentials and edges of a bulk crystal in our DFT code, 2 runs (8 to 12 atoms): 14 to 17 s each on 16 vCPUs (AMD EPYC).", "HSE06 band edges of a bulk crystal in our DFT code, 2 runs (8 to 12 atoms): 4 to 36 s each on 16 vCPUs (AMD EPYC).", "structure search with the learned potential PET-MAD and D3 (276 atoms): 576 s on 16 vCPUs (AMD EPYC)."]}